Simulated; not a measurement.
{"formula": "Sm3Os2O10", "space_group": "P-1", "property": "plasma frequency and Fermi velocity", "method": {"name": "r²SCAN", "program": "Our DFT code and BoltzTraP2 26.3.1", "known_error": "In our tests on 28 metals, its plasma frequencies missed the measured ones by 13% in the median and were mostly too high, most of all in the magnets Fe and FeSn, at 1.7 and 2.6 times the measured."}, "notes": ["BoltzTraP2 interpolated the bands from 885 irreducible k-points. The sums over the Fermi surface are at 300 K, without spin–orbit coupling. The plasma frequency is Drude's, unscreened. All electrons are taken to have one mean free path λ, which isn't calculated. Correlations that make electrons heavier are left out.", "These are the figures of the magnetic order that is given, and can change much with that order.", "The remaining notes are on the crystal's structure and ground state.", "Sm is calculated as trivalent, with its 4f electrons held in the core, so their moment and levels are left out. Its PAW file is pslibrary's, regenerated with an added f projector that was set by agreement with VASP.", "Without a U, r²SCAN can turn an insulating oxide or halide with moments into a metal.", "The ground state's values with spin–orbit coupling are our DFT code's without it, plus the changes that VASP finds in r²SCAN, since our DFT code can't add it with our PAW files that hold 4f electrons in the core.", "The magnetic orders were compared without spin–orbit coupling, which is strong on Os, and can change which is lowest.", "r²SCAN can give a metal moments that are too large, or that the real one lacks, and can choose the wrong order."], "caution": "Some of these results are doubtful; see the notes after them.", "structure": {"cell": {"a": 5.406, "b": 5.427, "c": 7.019, "alpha": 72.38, "beta": 71.71, "gamma": 89.49}, "sites": [["Sm", "1a", 0, 0, 0], ["Sm", "2i", 0.258, 0.7497, 0.5132], ["Os", "2i", 0.3636, 0.3677, 0.1746], ["O", "2i", 0.0837, 0.5748, 0.1914], ["O", "2i", 0.1063, 0.0699, 0.2841], ["O", "2i", 0.3116, 0.3454, 0.4668], ["O", "2i", 0.3801, 0.8691, 0.7733], ["O", "2i", 0.385, 0.3209, 0.9032]], "relaxed_in": "r²SCAN", "starting_structure": "a guess, made by putting other elements into another crystal's structure, and relaxing or resizing it with learned potentials"}, "values": {"plasma_frequency_eV": 0.56, "rms_fermi_velocity_1e5_m_per_s": 0.88, "resistivity_times_mean_free_path_1e-16_ohm_m2": 144, "lowest_plasma_frequency_eV": 0.41, "highest_plasma_frequency_eV": 0.73, "resistivity_times_mean_free_path_along_best_axis_1e-16_ohm_m2": 90.0, "resistivity_times_mean_free_path_along_worst_axis_1e-16_ohm_m2": 240}, "ground_state": {"method": "r²SCAN", "program": "our DFT code", "energy_above_hull_meV_per_atom": 3, "magnetic_order_without_4f_moments": "antiferromagnetic", "kind_of_order_is_decided_in_this_method": false}, "notes_on_the_results": {"notes": ["The plasma frequency is 0.73 eV at 16° from [10−1], 0.49 at 6° from [101] and 0.41 at 13° from the normal to the ac plane, with a root mean square of 0.56. On their own k-mesh, these sums have 0.20 states per eV and atom at the Fermi level.", "The resistivity times λ is 90.0 × 10⁻¹⁶ Ω m² at 13° from [10−1], 179 at 11° from [101] and 240 at 14° from the normal to the ac plane, with a harmonic mean of 144.", "In this method it has few carriers, whose number rests on a slight overlap of the bands, so these figures are only rough.", "The remaining notes are on the crystal's structure and ground state.", "The crystal's relaxation began in space group C2/m with 15 atoms in the primitive cell, and didn't keep that symmetry.", "The magnetic order is undecided, since the lowest states are too close to rank with confidence.", "The pattern of the opposed spins is in doubt, since the order that was lowest in rougher runs seems to lack a change of structure by which the ground state gained.", "Against the structure on which the magnetic orders were first compared, the lowest one's relaxation strains the crystal by up to 2.4% and shifts atoms by up to 0.34 Å."]}, "run_times": {"this_property": ["Our DFT code, r²SCAN single point with band energies, 6 runs (30 atoms, 288 k-points, spin-polarised): from 61 s (bands at 122 k-points) to 2.1 min (bands at 320 k-points) on 16 vCPUs (AMD EPYC), summing to 10 min.", "BoltzTraP2, band interpolation and Boltzmann transport, 3 runs (30 atoms, 8 bands): from 2 s (122 irreducible k-points) to 5 s (885 irreducible k-points) on 4 vCPUs (AMD EPYC), summing to 10 s.", "Together these used 2.7 vCPU-hours."]}}